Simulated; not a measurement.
{"series": "Adsorption of SiH3(NiPr2) on wurtzite ZnO(10-10)", "what_changes": "how the surface is ended", "about": "These values are gathered from the members' own records, and the series may have further members that aren't given here. A pair of members is compared in the methods that have both. The methods disagree on it if two put it in opposite orders, each by more than any stated margin, and it's otherwise too close to tell if one is within that margin. Signs are counted likewise. A percentage is null where the mean size is within the margin. Agreement between methods doesn't show that they're right.", "quantities": [{"quantity": "adsorption energy, in eV", "methods_and_checks": ["Plane-wave PAW DFT, with one adsorbate in a periodic slab's cell. A learned potential proposed the poses, r²SCAN+rVV10 relaxed the best, and the other functionals took its lowest structure, which they relaxed again on metals and left as it was elsewhere, so another form may be lower in them. Each value is for the lowest structure found in which the adsorbate stays whole, counted from the clean slab and the free adsorbate, and is negative for binding. A member that reacted in every start, or in effect in its lowest structure, is missing. Reactions weren't searched for and no barrier was calculated, so a member with no remark on a lower product may be only metastable too. Members can also differ in their cell, as each one's coverage shows, and unlike surfaces in their slab's thickness and in how fully they're ended."], "members": [{"member": "bare wurtzite ZnO(10-10)", "note": "0.7 per nm²; N bonded to the surface's Zn at 2.20 Å; the search also met a lower product of a reaction, at -2.58 eV in r²SCAN+rVV10; its class is unchecked against measurements", "r²SCAN+rVV10": -1.49, "rev-vdW-DF2": -1.18, "RPBE-D3": -1.47, "HSE06-D3": -1.45, "ωB97M-V": -1.48}, {"member": "fluorinated wurtzite ZnO(10-10), with 11.9 F per nm²", "note": "0.7 per nm²; N bonded to the surface's Zn at 2.06 Å, with 1 Zn–O bond of the slab opened; counted from a metastable form of the clean slab; its class is unchecked against measurements", "r²SCAN+rVV10": -1.36, "rev-vdW-DF2": -1.18, "RPBE-D3": -1.25, "HSE06-D3": -1.28, "ωB97M-V": -1.36}, {"member": "hydroxylated wurtzite ZnO(10-10), with 3.0 terminal OH, 3.0 bridging OH and 3.0 H₂O per nm²", "note": "0.7 per nm²; hydrogen-bonded; the search also met a lower product of a reaction, at -1.00 eV in r²SCAN+rVV10; its class is unchecked against measurements", "r²SCAN+rVV10": -0.7, "rev-vdW-DF2": -0.56, "RPBE-D3": -0.66, "HSE06-D3": -0.65, "ωB97M-V": -0.69}], "agreement": {"margin": 0.05, "all methods": {"on_each_member's_sign": {"agree": 3, "disagree": 0}, "on_each_pair's_order": {"agree": 2, "disagree": 0, "too_close_to_tell": 1}}, "rev-vdW-DF2 against r²SCAN+rVV10": {"on_each_member's_sign": {"agree": 3, "disagree": 0}, "on_each_pair's_order": {"agree": 2, "disagree": 0, "too_close_to_tell": 1}, "mean_difference": 0.21, "mean_absolute_difference_as_percent_of_the_mean_size": 17.7, "mean_absolute_difference_in_changes_between_members_as_percent_of_their_mean_size": 21.5}, "RPBE-D3 against r²SCAN+rVV10": {"on_each_member's_sign": {"agree": 3, "disagree": 0}, "on_each_pair's_order": {"agree": 3, "disagree": 0}, "mean_difference": 0.0567, "mean_absolute_difference_as_percent_of_the_mean_size": 4.8, "mean_absolute_difference_in_changes_between_members_as_percent_of_their_mean_size": 11.4}, "HSE06-D3 against r²SCAN+rVV10": {"on_each_member's_sign": {"agree": 3, "disagree": 0}, "on_each_pair's_order": {"agree": 3, "disagree": 0}, "mean_difference": 0.0567, "mean_absolute_difference_as_percent_of_the_mean_size": 4.8, "mean_absolute_difference_in_changes_between_members_as_percent_of_their_mean_size": 5.1}, "ωB97M-V against r²SCAN+rVV10": {"on_each_member's_sign": {"agree": 3, "disagree": 0}, "on_each_pair's_order": {"agree": 3, "disagree": 0}, "mean_difference": 0.00667, "mean_absolute_difference_as_percent_of_the_mean_size": 0.6, "mean_absolute_difference_in_changes_between_members_as_percent_of_their_mean_size": 1.3}}}]}